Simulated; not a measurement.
{"formula": "Fr2CaBr2Cl2", "space_group": "I4/mmm", "property": "Bader charges", "method": {"name": "r²SCAN+rVV10, with Bader's analysis of the density", "program": "our DFT code", "known_error": "In our tests on over 100 crystals, our DFT code's and VASP's mean charges of an element differed by 0.01 e in the median, and by about 0.3 e at most, in perchlorates, where our DFT code's match a calculation with all the electrons."}, "notes": ["A Bader charge is not an oxidation state: in a salt it's usually smaller, and in an alloy it also counts how the atoms share the space.", "Our own script averages the atoms' charges, and gives any maximum of the density on a bond between two like atoms of a non-metal or metalloid to those atoms.", "The values leave out spin–orbit coupling.", "The remaining notes are on the crystal's structure and ground state.", "Nearly all the compounds of Fr from which the hull is built are copies of like elements' compounds, so a missing competing phase is likelier than usual.", "The gap of a halide in r²SCAN+rVV10 is typically 25 to 35% too narrow, by our tests.", "With spin–orbit coupling a gap in r²SCAN+rVV10 is usually too narrow, so it needn't be nearer the real one than the gap without."], "values": {"mean_charges_e": {"Fr": 0.86, "Ca": 1.58, "Br": -0.82, "Cl": -0.83}, "mean_basin_volumes_Å3": {"Fr": 43.7, "Ca": 13.0, "Br": 45.4, "Cl": 32.4}}, "structure": {"cell": {"a": 5.394, "c": 18.174}, "sites": [["Fr", "4e", 0, 0, 0.36], ["Ca", "2a", 0, 0, 0], ["Br", "4e", 0, 0, 0.1587], ["Cl", "4c", 0, 0.5, 0]], "relaxed_in": "r²SCAN+rVV10", "starting_structure": "a guess, made by putting other elements into another crystal's structure, with its cell estimated from like compounds, by learned potentials and a fit to DFT's volumes"}, "ground_state": {"method": "r²SCAN+rVV10", "program": "our DFT code", "energy_above_hull_meV_per_atom": 0, "magnetic_order": "none"}, "notes_on_the_results": {"notes": ["The basins leave out 3% of the cell, where the density is under 0.001 electrons per bohr³."]}, "run_times": {"this_property": ["Our DFT code, r²SCAN+rVV10 single point with Bader charges (7 atoms, 147 k-points): 22 s on 4 vCPUs (Intel Xeon)."]}}